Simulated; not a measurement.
{"formula": "KPdCmO3", "space_group": "C2/m", "property": "magnetic ground state among collinear orders", "method": {"name": "r²SCAN", "program": "dft", "known_error": "On compounds of Ce, Yb and the actinides in our tests, it told rightly whether a magnet has a net moment or is an antiferromagnet in 29 of 41, and gave moments to 30 of 43 that have no magnetic order."}, "notes": ["The moments are spins alone, and a site's is that within a sphere whose radius is about 0.4 of its atom's shortest bond.", "The values with spin–orbit coupling rest on a further run, with no atom moved and the spins started along c. All the others leave it out.", "Nearly all the compounds of Cm from which the hull is built are copies of like elements' compounds, so a missing competing phase is likelier than usual.", "With spin–orbit coupling a gap in r²SCAN is usually too narrow, so it needn't be nearer the real one than the gap without."], "caution": "Some of these results are doubtful; see the notes after them.", "values": {"magnetic_order": "antiferromagnetic", "kind_of_order_is_decided_in_this_method": true, "net_moment_μB_per_formula_unit": 0.0, "site_moments_μB": {"Cm": [6.35, -6.35]}, "with_spin_orbit": {"sizes_of_spin_moments_μB": {"Cm": 6.17}}, "without_it_on_the_same_k_points": {"sizes_of_spin_moments_μB": {"Cm": 6.35}}, "list_of_orders": [{"order": "the ground state's order (spins opposed in all of the Cm–Cm pairs at 3.72 Å, all at 3.82 Å, all at 6.40 Å and none at 7.38 Å)", "energy_meV_per_magnetic_atom": -12.4}, {"order": "spins opposed in all of the Cm–Cm pairs at 3.72 Å, all at 3.82 Å, none at 6.40 Å and all at 7.38 Å", "energy_meV_per_magnetic_atom": -12.3}, {"order": "spins opposed in half of the Cm–Cm pairs at 3.72 Å, all at 3.82 Å, half at 6.40 Å and all at 7.38 Å", "energy_meV_per_magnetic_atom": -11.9}, {"order": "spins opposed in half of the Cm–Cm pairs at 3.72 Å, all at 3.82 Å, half at 6.40 Å and none at 7.38 Å", "energy_meV_per_magnetic_atom": -11.9}, {"order": "parallel spins", "energy_meV_per_magnetic_atom": 0}]}, "structure": {"cell": {"a": 13.19, "b": 3.94, "c": 7.379, "beta": 104.9}, "sites": [["K", "4i", 0.1433, 0, 0.0648], ["Pd", "4i", 0.4932, 0, 0.7263], ["Cm", "4i", 0.1498, 0, 0.5793], ["O", "4i", 0.0066, 0, 0.3073], ["O", "4i", 0.3312, 0, 0.6351], ["O", "4i", 0.3477, 0, 0.2228]], "relaxed_in": "r²SCAN", "starting_structure": "a guess, made by putting other elements into another crystal's structure, with its cell estimated from like compounds, by learned potentials and a fit to DFT's volumes"}, "ground_state": {"method": "r²SCAN", "program": "dft", "energy_above_hull_meV_per_atom": 0}, "notes_on_the_results": {"notes": ["By their coarse meshes of k-points, the list's energies can be several meV off.", "Spins are opposed in all of the Cm–Cm pairs at 3.72 Å and in all at 3.82 Å. The spins form alternating (100) layers, 2.5 to 3.8 Å apart.", "This is the lowest state found from 12 collinear starts. The list's distances and energies, per Cm, are from rougher runs with fewer k-points, on the structure relaxed from parallel spins. With the full k-points, and relaxed only where that promised a gain, this state lies 12.4 meV per Cm below parallel spins. Relaxing this order promised next to no gain, so its structure is the one to which the parallel start relaxed. The list leaves out further states, from −10.4 up.", "At its size, the gap in r²SCAN is typically 20 to 40% too narrow, by our tests, and can be under half the real one."]}}